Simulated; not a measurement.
{"material": "P4₂/nmc ZrO₂(001) on Ibam SiS₂(010)", "family": "junctions of semiconductors and insulators", "design": {"substrate": "SiS2", "film": "ZrO2 P4_2/nmc", "fit": 1}, "method": "One abrupt interface between two stoichiometric slabs in vacuum, at 0 K, with the film strained to the substrate. Indices are on the axes of each space group's standard setting. Each crystal was relaxed beforehand in r²SCAN+rVV10 in VASP. The learned potential PET-MAD ranked its faces and endings, and with D3 chose the arrangement, and but for magnetic metals and some other magnets set the film's thinning and inner displacements and each slab's far face, which DFT holds as they are. r²SCAN+rVV10 in our DFT code (PAW, 480 eV, dipole correction) relaxed up to 6 Å on each side of the interface, and the same atoms of each slab alone, for up to three pairs of endings. The values are those of the pair with the highest work of separation less the cost of its two cuts, which is the potential's less what the bare slabs gain in DFT. Band edges are those of the unstrained bulk crystals in HSE06, plus any spin–orbit shift from r²SCAN in VASP, lined up by the atoms' potentials in each slab's middle, and followed to the interface along any field there.", "check_against_measurements": {"summary": "The valence offsets were compared with published measurements on 103 pairs, whatever face was measured, and the conduction offsets on 40, many of them derived from measured gaps. They were 0.91 and 0.93 eV off (root mean square). Half of the valence offsets were within 0.38 eV, but 19 missed by over 1 eV, and the worst by 3.9 eV. Sorted afterwards, those with a face that is said to be made neutral by a partly filled plane, or with a warning of a field, did no better than predicting no change, and those with a gap of over 6 eV were about 1.2 eV off. The work and the dipole are unchecked. About a fifth of the library was added after this comparison: most of its magnets, ordered alloys and semimetals, every crystal of over 24 atoms, and those with Pr, Nd or a noble gas.", "properties": {"valence offset": {"bar": "missed, with a mean error in a change of 0.92 eV, against a bar of 0.35 and 1.76 for predicting no change", "least_change_taken_as_resolved": "0.95 eV"}, "conduction offset": {"bar": "missed, with a mean error in a change of 0.70 eV, against a bar of 0.35 and 1.42 for predicting no change", "least_change_taken_as_resolved": "0.95 eV"}}}, "known_limit": "Our DFT code often warns that a k-mesh, which is shifted off Γ, lacks the crystal's symmetry. For 107 bulk crystals with that warning, the HSE06 gaps were within 0.1 eV of VASP's. Its effect on the slabs is untested.", "warnings": ["Nothing tests how far the two crystals would react in time, or whether this interface could be grown. Other faces, endings or oxygen contents can give very different values."], "substrate": {"formula": "SiS2", "space_group": "Ibam", "lattice_lengths_A": [5.58, 9.494, 5.525], "face": "(010)", "cells_in_the_ending": 1, "outer_planes_before_relaxing": "S₂, Si₂ at 1.1 Å, S₂ at 2.3 Å", "on_the_relaxed_bare_face": "each element's outermost atom lies at a depth of 0.0 Å for S and 1.2 Å for Si", "hse06_gap_eV": 3.88, "r2scan_rvv10_gap_without_spin_orbit_coupling_eV": 3.13, "spin_orbit_coupling_included": false, "bare_ionisation_energy_eV": 6.88, "bare_electron_affinity_eV": 3.01}, "film": {"formula": "ZrO2", "space_group": "P4_2/nmc", "lattice_lengths_A": [3.596, 3.596, 5.201], "face": "(001)", "cells_in_the_ending": 1, "outer_planes_before_relaxing": "O, Zr at 1.0 Å, O at 2.1 Å, O at 2.6 Å", "on_the_relaxed_bare_face": "each element's outermost atom lies at a depth of 0.0 Å for O and 1.0 Å for Zr", "note": "The lattice lengths are the unstrained crystal's, and the bare levels the strained film's.", "hse06_gap_eV": 5.69, "r2scan_rvv10_gap_without_spin_orbit_coupling_eV": 4.58, "spin_orbit_coupling_included": true, "bare_ionisation_energy_eV": 8.93, "bare_electron_affinity_eV": 3.24}, "fit": "5 cells of ZrO₂(001) on 2 of SiS₂(010), with [2-10] along [101], in 61.6 Å² and 153 atoms; the film is strained by −1.9% and −2.8% in the plane and +1.2% along its normal", "values": {"valence_offset_eV": -1.86, "conduction_offset_eV": -0.05, "work_of_separation_J_per_m2": 0.19, "shortest_distance_across_A": 3.06, "interface_dipole_eV": 0.19, "alignment": "between types I and II, as the two conduction edges are nearly level"}, "standard_errors": {}, "definitions": {"valence_offset_eV": "The film's valence edge less the substrate's.", "conduction_offset_eV": "The film's conduction edge less the substrate's.", "work_of_separation_J_per_m2": "The energy to part the interface into two relaxed slabs, with the film still strained.", "shortest_distance_across_A": "The shortest distance between an atom of the substrate and one of the film.", "interface_dipole_eV": "How far joining raises the film's levels against the substrate's, from where a common vacuum level puts them."}, "search": ["the learned potential PET-MAD, with D3's dispersion, relaxed 32 placings, and has a work of separation of 0.20 J/m² for this one", "SiS₂ ends, before relaxing and in one cell of its face, in S₂, Si₂ at 1.1 Å, S₂ at 2.3 Å", "ZrO₂ ends, before relaxing and in one cell of its face, in O, Zr at 1.0 Å, O at 2.1 Å, O at 2.6 Å"], "other_endings": [], "bonding": "shortest distance across 3.06 Å (O–S, the film's atom first); contacts within 1.17 times their covalent radii and 0.7 Å of both atoms' shortest: none", "structure": {"cell_A": [[5.525, 5.58, 0.0], [-5.525, 5.58, 0.0], [0.0, 0.0, 50.4]], "symbols": "S S Si Si S S S S Si Si S S S S Si Si S S S S Si Si S S S S Si Si S S S S Si Si S S S S Si Si S S S S Si Si S S O Zr O O Zr O O Zr O O Zr O O Zr O O Zr O O Zr O O Zr O O Zr O O Zr O O Zr O O Zr O O Zr O O Zr O O Zr O O Zr O O Zr O O Zr O O Zr O O Zr O O Zr O O Zr O O Zr O O Zr O O Zr O O Zr O O Zr O O Zr O O Zr O O Zr O O Zr O O Zr O O Zr O O Zr O O Zr O", "substrate_atoms": 48, "positions_from_the_learned_potential_A": [[-0.0, 3.94, 6.53], [-2.76, 7.23, 6.53], [-1.38, 8.37, 7.68], [1.38, 2.79, 7.68], [-0.0, 1.63, 8.82], [2.76, 3.95, 8.82], [-2.76, 6.75, 11.39], [0.0, 4.41, 11.39], [1.38, 5.58, 12.52], [4.14, 5.58, 12.52], [2.76, 4.41, 13.65], [0.0, 1.17, 13.65], [0.0, 3.96, 16.14], [-2.76, 7.2, 16.14], [-1.38, 8.37, 17.27], [1.38, 2.79, 17.27], [0.0, 1.62, 18.39], [2.76, 3.96, 18.39], [-2.82, 6.73, 21.02], [-0.01, 4.46, 20.89], [-4.11, 5.5, 22.19], [-1.35, 5.61, 22.08], [2.7, 4.35, 23.13], [0.06, 6.84, 23.08], [-0.0, 9.52, 6.53], [2.76, 7.23, 6.53], [-1.38, 2.79, 7.68], [1.38, 8.37, 7.68], [-0.0, 7.21, 8.82], [-2.77, 3.95, 8.82], [2.76, 6.75, 11.39], [0.0, 9.99, 11.39], [-4.14, 5.58, 12.52], [-1.38, 5.58, 12.52], [-2.76, 4.41, 13.65], [0.0, 6.75, 13.65], [0.0, 9.54, 16.14], [2.76, 7.2, 16.14], [-1.38, 2.79, 17.27], [1.38, 8.37, 17.27], [0.0, 7.2, 18.39], [-2.76, 3.96, 18.39], [2.89, 6.73, 20.95], [0.06, 9.94, 20.99], [1.41, 5.6, 21.99], [4.18, 5.49, 22.13], [-2.64, 4.4, 23.29], [0.01, 0.97, 23.39], [-5.23, 5.59, 43.87], [-3.57, 5.03, 42.88], [-3.02, 6.71, 41.91], [-5.23, 5.59, 41.22], [0.84, 1.69, 40.22], [-3.03, 6.72, 39.18], [-5.24, 5.61, 38.61], [-3.58, 5.04, 37.56], [-3.03, 6.72, 36.5], [-5.24, 5.6, 36.0], [0.84, 1.69, 34.94], [-3.03, 6.72, 33.87], [-5.24, 5.6, 33.37], [-3.58, 5.04, 32.3], [-3.03, 6.72, 31.26], [-5.24, 5.6, 30.68], [0.84, 1.7, 29.66], [-3.03, 6.73, 28.64], [-5.22, 5.62, 27.94], [-3.58, 5.06, 26.93], [-3.04, 6.76, 25.97], [-1.91, 4.47, 43.87], [-0.25, 3.92, 42.88], [0.3, 5.59, 41.91], [-1.91, 4.48, 41.22], [-1.37, 6.15, 40.22], [0.29, 5.6, 39.18], [-1.92, 4.49, 38.61], [-0.27, 3.93, 37.56], [0.28, 5.6, 36.5], [-1.92, 4.48, 36.0], [-1.37, 6.16, 34.94], [0.29, 5.6, 33.87], [-1.92, 4.49, 33.37], [-0.27, 3.93, 32.3], [0.29, 5.6, 31.26], [-1.93, 4.49, 30.68], [-1.38, 6.16, 29.66], [0.27, 5.59, 28.65], [-1.95, 4.5, 27.95], [-0.27, 3.94, 27.0], [0.29, 5.59, 26.0], [-0.81, 7.82, 43.87], [0.85, 7.26, 42.88], [1.4, 8.94, 41.91], [-0.81, 7.82, 41.22], [-0.27, 9.5, 40.22], [1.39, 8.95, 39.18], [-0.82, 7.84, 38.61], [0.84, 7.27, 37.56], [1.39, 8.95, 36.5], [-0.82, 7.83, 36.0], [-0.27, 9.5, 34.94], [1.39, 8.95, 33.87], [-0.82, 7.83, 33.37], [0.84, 7.27, 32.3], [1.39, 8.95, 31.26], [-0.82, 7.83, 30.69], [-0.26, 9.5, 29.66], [1.38, 8.94, 28.63], [-0.82, 7.83, 27.96], [0.83, 7.28, 26.97], [1.36, 8.95, 25.98], [2.51, 6.71, 43.87], [4.17, 6.15, 42.88], [-0.81, 2.24, 41.91], [2.51, 6.71, 41.22], [-2.48, 2.8, 40.22], [-0.82, 2.26, 39.18], [2.5, 6.72, 38.61], [4.15, 6.16, 37.56], [-0.82, 2.25, 36.5], [2.5, 6.72, 36.0], [-2.48, 2.81, 34.94], [-0.82, 2.25, 33.87], [2.5, 6.72, 33.37], [4.15, 6.16, 32.3], [-0.82, 2.25, 31.26], [2.49, 6.72, 30.68], [-2.49, 2.81, 29.66], [-0.83, 2.25, 28.65], [2.49, 6.72, 27.95], [4.16, 6.18, 26.98], [-0.88, 2.3, 26.0], [1.4, 3.36, 43.87], [-2.46, 8.38, 42.88], [3.61, 4.47, 41.91], [1.4, 3.36, 41.22], [1.94, 5.04, 40.22], [3.6, 4.49, 39.18], [1.39, 3.37, 38.61], [-2.48, 8.39, 37.56], [3.6, 4.48, 36.5], [1.39, 3.37, 36.0], [1.94, 5.04, 34.94], [3.6, 4.49, 33.87], [1.39, 3.37, 33.37], [-2.48, 8.39, 32.3], [3.6, 4.49, 31.27], [1.39, 3.37, 30.69], [1.94, 5.04, 29.66], [3.61, 4.5, 28.65], [1.39, 3.38, 27.97], [-2.48, 8.41, 26.99], [3.62, 4.5, 26.02]], "relaxed_positions_A": [[-0.0, 3.94, 6.53], [-2.76, 7.23, 6.53], [-1.38, 8.37, 7.68], [1.38, 2.79, 7.68], [-0.0, 1.63, 8.82], [2.76, 3.95, 8.82], [-2.76, 6.75, 11.39], [0.0, 4.41, 11.39], [1.38, 5.58, 12.52], [4.14, 5.58, 12.52], [2.76, 4.41, 13.65], [0.0, 1.17, 13.65], [0.0, 3.96, 16.14], [-2.76, 7.2, 16.14], [-1.38, 8.37, 17.27], [1.38, 2.79, 17.27], [0.0, 1.62, 18.39], [2.76, 3.96, 18.39], [-2.82, 6.73, 20.98], [-0.0, 4.45, 20.86], [-4.11, 5.49, 22.15], [-1.35, 5.61, 22.04], [2.69, 4.36, 23.12], [0.05, 6.84, 23.06], [-0.0, 9.52, 6.53], [2.76, 7.23, 6.53], [-1.38, 2.79, 7.68], [1.38, 8.37, 7.68], [-0.0, 7.21, 8.82], [-2.77, 3.95, 8.82], [2.76, 6.75, 11.39], [0.0, 9.99, 11.39], [-4.14, 5.58, 12.52], [-1.38, 5.58, 12.52], [-2.76, 4.41, 13.65], [0.0, 6.75, 13.65], [0.0, 9.54, 16.14], [2.76, 7.2, 16.14], [-1.38, 2.79, 17.27], [1.38, 8.37, 17.27], [0.0, 7.2, 18.39], [-2.76, 3.96, 18.39], [2.88, 6.74, 20.93], [0.05, 9.93, 20.97], [1.41, 5.6, 21.97], [4.17, 5.49, 22.1], [-2.64, 4.4, 23.25], [0.01, 0.97, 23.36], [-5.23, 5.59, 43.88], [-3.57, 5.04, 42.88], [-3.02, 6.71, 41.91], [-5.23, 5.6, 41.22], [0.83, 1.69, 40.22], [-3.03, 6.72, 39.18], [-5.24, 5.61, 38.61], [-3.58, 5.05, 37.57], [-3.03, 6.72, 36.51], [-5.24, 5.6, 36.0], [0.83, 1.7, 34.94], [-3.03, 6.72, 33.87], [-5.24, 5.61, 33.37], [-3.58, 5.05, 32.3], [-3.03, 6.72, 31.26], [-5.24, 5.61, 30.69], [0.84, 1.7, 29.66], [-3.03, 6.74, 28.64], [-5.23, 5.62, 27.94], [-3.59, 5.05, 26.93], [-3.04, 6.75, 25.99], [-1.92, 4.48, 43.88], [-0.26, 3.92, 42.88], [0.29, 5.6, 41.91], [-1.92, 4.48, 41.22], [-1.38, 6.16, 40.22], [0.28, 5.61, 39.18], [-1.93, 4.49, 38.61], [-0.27, 3.93, 37.57], [0.28, 5.61, 36.51], [-1.93, 4.49, 36.0], [-1.38, 6.16, 34.94], [0.28, 5.61, 33.87], [-1.93, 4.49, 33.37], [-0.27, 3.93, 32.3], [0.28, 5.6, 31.27], [-1.93, 4.49, 30.69], [-1.38, 6.17, 29.66], [0.28, 5.6, 28.66], [-1.95, 4.51, 27.95], [-0.28, 3.94, 26.99], [0.3, 5.59, 26.02], [-0.81, 7.83, 43.88], [0.85, 7.27, 42.88], [1.4, 8.94, 41.91], [-0.81, 7.83, 41.22], [-0.27, 9.5, 40.22], [1.39, 8.96, 39.18], [-0.82, 7.84, 38.61], [0.84, 7.28, 37.57], [1.39, 8.95, 36.51], [-0.82, 7.84, 36.0], [-0.27, 9.51, 34.94], [1.39, 8.95, 33.87], [-0.82, 7.84, 33.37], [0.84, 7.28, 32.3], [1.39, 8.95, 31.26], [-0.82, 7.84, 30.69], [-0.27, 9.51, 29.66], [1.38, 8.95, 28.64], [-0.82, 7.83, 27.96], [0.83, 7.28, 26.97], [1.36, 8.95, 25.99], [2.5, 6.71, 43.88], [4.16, 6.15, 42.88], [-0.81, 2.25, 41.91], [2.5, 6.71, 41.22], [-2.48, 2.81, 40.22], [-0.82, 2.26, 39.18], [2.49, 6.73, 38.61], [4.15, 6.16, 37.57], [-0.82, 2.26, 36.51], [2.49, 6.72, 36.0], [-2.48, 2.81, 34.94], [-0.82, 2.26, 33.87], [2.49, 6.72, 33.37], [4.15, 6.16, 32.3], [-0.82, 2.26, 31.27], [2.49, 6.72, 30.69], [-2.49, 2.82, 29.66], [-0.82, 2.26, 28.65], [2.49, 6.72, 27.96], [4.15, 6.18, 26.98], [-0.88, 2.3, 26.02], [1.4, 3.36, 43.88], [-2.47, 8.38, 42.88], [3.61, 4.48, 41.91], [1.4, 3.36, 41.22], [1.94, 5.04, 40.22], [3.6, 4.49, 39.18], [1.39, 3.38, 38.61], [-2.48, 8.39, 37.57], [3.6, 4.49, 36.51], [1.39, 3.37, 36.0], [1.94, 5.05, 34.94], [3.6, 4.49, 33.87], [1.39, 3.37, 33.37], [-2.48, 8.39, 32.3], [3.6, 4.49, 31.27], [1.39, 3.37, 30.69], [1.94, 5.05, 29.66], [3.61, 4.5, 28.66], [1.39, 3.38, 27.97], [-2.48, 8.4, 26.99], [3.63, 4.49, 26.03]], "largest_force_eV_per_A": 0.066}, "notes_on_the_results": {"warnings": ["In the slab of ZrO₂, the elements' potentials have shifted from the bulk's by amounts that differ by 0.35 eV, and their mean places its edges."]}, "run_times": ["structure search with the learned potential PET-MAD and D3 (153 atoms): 267 s on 16 vCPUs (AMD EPYC).", "r²SCAN+rVV10 potentials and edges of a bulk crystal in our DFT code, 2 runs (6 atoms): 4 s each on 16 vCPUs (AMD EPYC).", "HSE06 band edges of a bulk crystal in our DFT code, 2 runs (6 atoms): 6 to 7 s each on 16 vCPUs (AMD EPYC).", "r²SCAN+rVV10 relaxation of a slab in our DFT code, 3 runs (48 to 153 atoms): 17 to 104 s each on 16 vCPUs (AMD EPYC, Intel Xeon).", "r²SCAN+rVV10 single point of a slab in our DFT code, 3 runs (48 to 153 atoms): 22 to 170 s each on 16 vCPUs (AMD EPYC)."]}